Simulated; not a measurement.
{"property": "nucleation of a metal on a surface: a small cluster, flat against heaped", "metal": "Bi", "atoms": 2, "substrate": "monolayer 1T-PtSe₂", "series": ["Bi clusters on monolayer 1T-PtSe₂, by the number of atoms", "Clusters of 2 atoms on monolayer 1T-PtSe₂, by the metal", "Clusters of 2 Bi atoms, by the substrate"], "slab": "It's one free-standing layer. Its cell has 48 atoms.", "method": "Plane-wave PAW DFT, with a dipole correction, a 2×2 k-mesh and 0.03 eV of Gaussian smearing, from which the energies are extrapolated to none. r²SCAN+rVV10 (cutoff 570 eV) chose the structures. PBEsol (420 eV) and rev-vdW-DF2 (420 eV) relaxed those again wherever they give a value, with no wider search. Each of these has its own lattice constant. HSE06+D3(BJ) (420 eV) gives single points on r²SCAN+rVV10's structures. In the DFT code each final energy had a search for lower electronic states with collinear spins, which doesn't try every magnetic order. There is no spin–orbit, zero-point or thermal term, and no vibrations were calculated. The free atom is in each method's lowest state, which needn't be the real atom's.", "search": "The learned potentials PET-MAD-S v1.6.0 and PET-OMat-S v1.0.0 (with D3) and a third one relaxed 350 random, grown and altered starts, and any that split or came within 4.3 Å of its periodic image was dropped. r²SCAN+rVV10 at 450 eV on a 1×1 k-mesh shifted off Γ began to relax 14 of their low structures, and went on with 8, of which 4 had the full settings. A potential also chose some of the relaxations' steps, but every structure here ends on DFT's own forces (at most 0.06 eV/Å, or 0.08 in the other relaxed methods).", "definitions": "A cluster is heaped if an atom sits on top of others, or stands over 1.2 Å above one and clearly further from the slab, so an upright one counts. Any other is called flat, and can be tilted, puckered or even three-dimensional. Either may be a saddle. One under which a bond of the slab has parted counts apart, as reacted. Reactions, alloying and defects weren't searched for. But for their difference, the energies are of the lower of flat and heaped, and a positive binding is a gain.", "known_errors": "This method missed our own marks against measurements. In r²SCAN+rVV10, dimers' binding on metals had a median error of 47% (0.09 eV; always guessing the measured median gives 34%), too strong in 6 of 14, with the right sign in 10 of 11 changes over 0.1 eV. Lone atoms' binding, nearly all on metals, had a median error of 26% (0.53 eV; always guessing the measured median gives 15%), too strong in 21 of 26, with the right sign in 48 of 62 changes over 0.1 eV. Whether the flat cluster of six is the lower gave the observed wetting in 50 of 59 pairs, and wrongly said 'wets' in 9 and 'does not wet' in 0, while guessing that metals alone are wetted gets 50. No nitride, silica or passivated face was among these. A search of twice the effort from another seed, on 25 random pairs of this sort, ended over 0.1 eV lower for 8 of 129 structures and as much higher for 1 (by at most 1.2 eV, or 11% of that one's binding against free atoms). It found 6 forms that the first hadn't, and missed 3. With a denser mesh (and a metal one layer thicker) or a wider sheet, the binding per atom of 12 clusters of four against free atoms moved by at most 0.09 eV (2%). Heaped less flat moved by at most 0.11 eV (10% of its mean size), but for one case whose new search missed the lowest heap, by 2.0 eV.", "energies_eV": {"heaped less flat, for the whole cluster (positive if flat is lower)": {"r²SCAN+rVV10": 0.25, "PBEsol": 0.32, "rev-vdW-DF2": 0.27, "HSE06+D3(BJ)": 0.41}, "binding per atom, against lone adatoms": {"r²SCAN+rVV10": 0.83, "PBEsol": 0.99, "rev-vdW-DF2": 0.96, "HSE06+D3(BJ)": 0.88}, "binding of the last atom, against a lone adatom": {"r²SCAN+rVV10": 1.65, "PBEsol": 1.98, "rev-vdW-DF2": 1.92, "HSE06+D3(BJ)": 1.77}, "binding per atom, against free atoms": {"r²SCAN+rVV10": 1.45, "PBEsol": 1.87, "rev-vdW-DF2": 1.82, "HSE06+D3(BJ)": 1.73}}, "agreement_on_the_sign": {"heaped less flat, for the whole cluster (positive if flat is lower)": "all 4 methods agree", "binding per atom, against lone adatoms": "all 4 methods agree"}, "structures_in_r²SCAN+rVV10": {"surface_cell_ang": [[14.74, 0.0], [7.37, 12.76]], "flat": {"shape": "a line", "raised_atoms": 0, "distances_between_neighbours_ang": [2.76], "each_atom's_nearest_in_the_slab_ang": ["Se 2.78", "Se 3.03, Se 3.06"], "heights_over_the_clean_slab's_highest_atom_but_H_ang": [2.78, 2.45], "largest_move_of_a_slab_atom_but_H_ang": 0.1, "bader_charge_e": 0.41, "atoms'_Hirshfeld_moments_muB": [0.0, 0.0], "moment_of_the_cell_muB": 0.0, "highest_filled_and_lowest_empty_level_on_the_mesh_from_the_vacuum_eV": [-4.58, -4.27], "binding_within_the_cluster_lifted_off_and_frozen_eV": 2.2, "binding_of_that_frozen_cluster_to_the_slab_eV": 0.69, "distance_to_its_periodic_image_ang": 12.4, "atoms_from_its_middle_ang": ["Bi -1.18 -0.70 0.16", "Bi 1.18 0.70 -0.16"], "nearest_slab_atoms_ang": ["Se -1.31 -0.72 -2.62", "Se 2.45 -0.69 -2.54", "Se 0.59 2.53 -2.54"]}, "heaped": {"shape": "a line", "raised_atoms": 1, "distances_between_neighbours_ang": [2.69], "each_atom's_nearest_in_the_slab_ang": ["Se 4.67", "Se 3.40"], "heights_over_the_clean_slab's_highest_atom_but_H_ang": [4.66, 2.79], "largest_move_of_a_slab_atom_but_H_ang": 0.03, "bader_charge_e": 0.15, "atoms'_Hirshfeld_moments_muB": [0.9, -0.7], "moment_of_the_cell_muB": 0.0, "highest_filled_and_lowest_empty_level_on_the_mesh_from_the_vacuum_eV": [-5.25, -4.26], "binding_within_the_cluster_lifted_off_and_frozen_eV": 2.24, "binding_of_that_frozen_cluster_to_the_slab_eV": 0.4, "distance_to_its_periodic_image_ang": 13.0, "atoms_from_its_middle_ang": ["Bi -0.71 -0.65 0.94", "Bi 0.71 0.65 -0.94"], "nearest_slab_atoms_ang": ["Se -1.04 -0.26 -3.71", "Se 2.67 -0.28 -3.71", "Se 0.80 2.96 -3.71"]}}, "states_in_HSE06+D3(BJ)": {"flat": {"moment_of_the_cell_muB": 0.0, "highest_filled_and_lowest_empty_level_on_the_mesh_from_the_vacuum_eV": [-4.62, -4.08]}, "heaped": {"moment_of_the_cell_muB": 0.0, "highest_filled_and_lowest_empty_level_on_the_mesh_from_the_vacuum_eV": [-5.37, -4.08]}, "clean slab": {"band_edges_from_the_vacuum_on_a_3x3_mesh_through_Gamma_eV": [-6.08, -4.12]}, "D3's_part_of_heaped_less_flat_which_can_jump_with_coordination_eV": 0.38}, "lone_adatom": {"binding_against_the_free_atom_eV": {"r²SCAN+rVV10": 0.62, "PBEsol": 0.88, "rev-vdW-DF2": 0.86, "HSE06+D3(BJ)": 0.85}, "in_r²SCAN+rVV10": {"each_atom's_nearest_in_the_slab_ang": ["Se 3.07, Se 3.07, Se 3.10"], "heights_over_the_clean_slab's_highest_atom_but_H_ang": [2.29], "largest_move_of_a_slab_atom_but_H_ang": 0.05, "bader_charge_e": 0.34, "atoms'_Hirshfeld_moments_muB": [1.8], "moment_of_the_cell_muB": 3.0, "highest_filled_and_lowest_empty_level_on_the_mesh_from_the_vacuum_eV": [-4.98, -4.57]}}, "free_atom's_unpaired_electrons": {"r²SCAN+rVV10": 3.0, "PBEsol": 3.0, "rev-vdW-DF2": 3.0, "HSE06+D3(BJ)": 3.0}, "clean_slab_in_r²SCAN+rVV10": {"band_edges_from_the_vacuum_on_a_3x3_mesh_through_Gamma_eV": [-5.95, -4.36]}, "run_times": ["relaxations with a learned potential, and not DFT, 6 runs (49 to 50 atoms): 1 to 5 s each on one shared H100.", "search for a cluster's structures on the learned potential PET-MAD-S v1.6.0, 2 runs (49 to 50 atoms): 55 to 179 s each on 8 vCPUs (AMD EPYC, Intel Xeon).", "search for a cluster's structures on the learned potential PET-OMat-S v1.0.0, 2 runs (49 to 50 atoms): 68 to 184 s each on 8 vCPUs (AMD EPYC).", "r²SCAN+rVV10 points of a first look at a cluster, in the DFT code, 8 runs (49 to 50 atoms): 13 to 20 s each on one H100.", "r²SCAN+rVV10 points of a first look at a cluster (first steps chosen on PET-MAD-S v1.6.0, corrected to them), in the DFT code, 4 runs (49 to 50 atoms): 20 to 26 s each on one H100.", "r²SCAN+rVV10 points of a first look at a cluster (first steps chosen on PET-OMat-S v1.0.0, corrected to them), in the DFT code, 10 runs (49 to 50 atoms): 16 to 21 s each on one H100.", "r²SCAN+rVV10 points that relax a cluster (first steps chosen on PET-OMat-S v1.0.0, corrected to them), in the DFT code, 5 runs (49 to 50 atoms): 14 to 27 s each on one H100.", "r²SCAN+rVV10 points that relax a cluster (first steps chosen on PET-MAD-S v1.6.0, corrected to them), in the DFT code, 4 runs (49 to 50 atoms): 16 to 30 s each on one H100.", "r²SCAN+rVV10 points that relax a cluster, in the DFT code, 2 runs (50 atoms): 16 to 18 s each on one H100.", "r²SCAN+rVV10 points that relax a cluster, with the search for lower states (first steps chosen on PET-OMat-S v1.0.0, corrected to them), in the DFT code, 3 runs (49 to 50 atoms): 33 to 67 s each on one H100.", "r²SCAN+rVV10 points that relax a cluster, with the search for lower states (first steps chosen on PET-MAD-S v1.6.0, corrected to them), in the DFT code, 2 runs (49 to 50 atoms): 38 to 58 s each on one H100.", "r²SCAN+rVV10 points that relax a cluster, with the search for lower states, in the DFT code (50 atoms): 35 s on one H100.", "PBEsol points that relax a cluster, with the search for lower states (first steps chosen on PET-OMat-S v1.0.0, corrected to them), in the DFT code (50 atoms): 22 s on one H100.", "rev-vdW-DF2 points that relax a cluster, with the search for lower states (first steps chosen on PET-OMat-S v1.0.0, corrected to them), in the DFT code (50 atoms): 20 s on one H100.", "HSE06+D3(BJ) single point of a cluster on its slab, with the search for lower states, in the DFT code, 3 runs (49 to 50 atoms): 47 to 76 s each on one H100.", "r²SCAN+rVV10 single points of a cluster lifted off its slab, with the search for lower states, in the DFT code, 2 runs (2 atoms): 11 s each on one H100.", "PBEsol points that relax a cluster, with the search for lower states, in the DFT code (50 atoms): 34 s on one H100.", "rev-vdW-DF2 points that relax a cluster, with the search for lower states, in the DFT code (50 atoms): 22 s on one H100.", "r²SCAN+rVV10 scan of a sheet's lattice constant in the DFT code (3 atoms): 21 s on 8 vCPUs (AMD EPYC).", "r²SCAN+rVV10 relaxation of a clean slab (48 atoms): 205 s on 16 vCPUs (AMD EPYC).", "test of whether clusters break a slab's bonds, on the learned potential PET-MAD-S v1.6.0 (52 atoms): 60 s on 4 vCPUs (Intel Xeon).", "test of whether clusters break a slab's bonds, on the learned potential PET-OMat-S v1.0.0 (52 atoms): 51 s on 4 vCPUs (Intel Xeon).", "drawing of a cluster's random starts, 14 runs (49 to 54 atoms): 2 to 4 s each on 4 vCPUs (AMD EPYC, Intel Xeon).", "PBEsol scan of a sheet's lattice constant in the DFT code (3 atoms): 13 s on 8 vCPUs (AMD EPYC).", "PBEsol relaxation of a clean slab, 2 runs (48 atoms): 14 to 170 s each on 16 vCPUs (AMD EPYC, Intel Xeon).", "PBEsol points that relax a cluster, with the search for lower states (first steps chosen on PET-MAD-S v1.6.0, corrected to them), in the DFT code (49 atoms): 38 s on one H100.", "rev-vdW-DF2 scan of a sheet's lattice constant in the DFT code (3 atoms): 20 s on 8 vCPUs (AMD EPYC).", "rev-vdW-DF2 relaxation of a clean slab, 2 runs (48 atoms): 17 to 191 s each on 16 vCPUs (AMD EPYC, Intel Xeon).", "rev-vdW-DF2 points that relax a cluster, with the search for lower states (first steps chosen on PET-MAD-S v1.6.0, corrected to them), in the DFT code (49 atoms): 39 s on one H100.", "r²SCAN+rVV10 single point of a clean slab, with the search for lower states, in the DFT code (48 atoms): 186 s on 16 vCPUs (AMD EPYC).", "r²SCAN+rVV10 states of a free atom in the DFT code (1 atoms): 66 s on 8 vCPUs (AMD EPYC).", "r²SCAN+rVV10 single point of a clean slab, for its band edges, in the DFT code (48 atoms): 9 s on one H200.", "PBEsol single point of a clean slab, with the search for lower states, in the DFT code (48 atoms): 60 s on 16 vCPUs (AMD EPYC).", "PBEsol states of a free atom in the DFT code (1 atoms): 13 s on 8 vCPUs (AMD EPYC).", "rev-vdW-DF2 single point of a clean slab, with the search for lower states, in the DFT code (48 atoms): 66 s on 16 vCPUs (AMD EPYC).", "rev-vdW-DF2 states of a free atom in the DFT code (1 atoms): 22 s on 8 vCPUs (AMD EPYC).", "HSE06+D3(BJ) single point of a clean slab, with the search for lower states, in the DFT code (48 atoms): 43 s on one H200.", "HSE06+D3(BJ) states of a free atom in the DFT code (1 atoms): 27 s on 8 vCPUs (AMD EPYC).", "HSE06+D3(BJ) single point of a clean slab, for its band edges, in the DFT code (48 atoms): 16 s on one H200."]}